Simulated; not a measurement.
{"film": "amorphous Ga–Zn oxide (Ga:Zn = 2:1)", "defect": "one H in an oxygen vacancy", "series": "Single H atoms in oxygen vacancies in amorphous Ga–Zn oxide (Ga:Zn = 2:1), from site to site", "method": "Plane-wave PAW DFT in our DFT code, at the one k-point (¼, ¼, ¼) and at the film's own fixed lattice. r²SCAN found the structures, with the middle of a smooth cutoff at 330 eV in the searches and then at 540 eV. HSE06, DD-PBE0 and HISS are single points at those structures, at 510 eV. DD-PBE0 has 1/ε∞ = 0.313 of exact exchange, by the film's calculated ε∞, and HISS is a double range-separated hybrid. An even number of electrons was relaxed without spin, and then tested for a lower magnetic state in r²SCAN, but in the hybrids only at saddles with a narrow gap. \"HSE06, relaxed\" is no single point, but has each structure converged again in HSE06. At each charge DFT relaxed starting structures about the site, and for a full shell that stayed there a learned potential proposed more. The lowest form at the site was taken, which needn't be the lowest in the cell. Where hops were searched, it then settled, step by step, into any lower minimum that it reaches with its electrons kept, either over less than 0.2 eV or, if that minimum is no hop away, by a way no higher than its lowest hop. Values are for the settled form unless they say otherwise. Only forms with the H on metal were searched, and a hydroxyl beside trapped electrons may lie lower. Further electrons count as the defect's if a metal within 4.2 Å of the H has a good share of them, so their trap may be a new bond beside it. Some starts at −1 moved metals or an O by 1 to 3 Å to make room for one, and how fast such a form arises is unknown. The learned potential followed up only the first round of those starts, and only where that gave a new or lower form. A hop moves an O or H by over 1.5 Å to another site, or changes what an H is bonded to. It keeps any trapped electrons at every minimum and saddle on its way, and in r²SCAN has a barrier back of at least 0.15 eV. Its barrier is r²SCAN's highest saddle over the start, with no zero-point energy or correction for images. Where it has several, those within 0.1 eV of that one were tested too, and some lower ones, as where its prefactor is large. Its rate adds the waiting time over any of them that lengthens the wait by a quarter or more in some method. An untested one may still be the slowest. A rate is along that one way, and counts no time in any minimum but the start. A hop's end may fall further. A single hop may be undone, so these aren't the activation energies of diffusion. Climbing-image nudged elastic bands (NEBs) ran towards the likeliest neighbouring minima. A saddle was sought at each hump, and any that converged was relaxed down both sides, until saddles, or NEBs with no hump, joined the two ends, or a few rounds had run. The lowest hops found are given, with each sort of end in turn. Rates are from harmonic transition-state theory with quantum modes and no thermal expansion, times Skodje and Truhlar's tunnelling factor for a parabolic barrier. A prefactor is one saddle's rate divided by exp(−barrier/kT), so it includes the zero-point energy, which the barrier leaves out. Every method's rate has r²SCAN's prefactor, in which any other mode within 15 cm⁻¹ of zero counts as 15. The modes are the whole cell's, at the lower cutoff. Structures and charges are r²SCAN's. In, Ga and Zn count as bonded to O within 2.65, 2.35 and 2.5 Å, and to H within 2.45, 2.2 and 2.25. A bond to O is broken or made if it passes that by 0.15 Å on both sides. Coordinates are in Å from the O, the vacant site, the H or the middle of two H.", "film's_making": "The film is modelled by 8 cubic, periodic and stoichiometric cells of 168 atoms, with no surface and no hydrogen of their own. A learned potential cooled each from a melt, at 10 K/ps from 1,900 to 700 K, at no pressure. r²SCAN relaxed the cells to zero pressure, though a cube keeps a shear stress of about 1 GPa, and aged them: it put a vacancy (neutral, and +2) or a proton at each O, or a hydride beside each metal atom, relaxed, undid that and relaxed again, and kept any form that was over 0.04 eV lower with no O–O or metal–metal bond. A wider search can still find lower ones. A sputtered or ALD film isn't made so, and its structure may differ.", "known_errors": "At 34 sites r²SCAN's search was repeated with twice the effort and another seed. Of their 50 lowest barriers, 37 stayed within 0.05 eV. The rest moved by a median of 24%, and three several-fold, mostly as the defect began in another form. At the full cutoff and with opposite finite differences, 12 hops' r²SCAN prefactors moved by 0.08 of a decade (root mean square; 20%), but the harmonic approximation itself wasn't tested. Converged again in cells eight times as large, in r²SCAN at the lower cutoff, 61 barriers moved by 0.10 eV (root mean square; 12% of their mean), and most where the defect rearranges the film widely. Nine more had saddles whose filled level lay over r²SCAN's conduction edge or within 0.3 eV of it, and at least four of those ionised. Even with their electrons kept at the defect, the nine fell by 25% on average (17% in HSE06 at those structures), and two by over 75%. At the same structures, 31 r²SCAN barriers differed in VASP by 0.05 eV (root mean square; 6%). Against the RPA at the same structures, 36 barriers of defects with H were on average 12% lower in r²SCAN, and 7 to 8% in HSE06 and DD-PBE0, while HISS's scattered by 12%. For 24 of bare vacancies, the root mean square difference was 5% in HSE06 and DD-PBE0, 10% in r²SCAN and 14% in HISS.", "lab_check": "We found no measured barrier or rate that is known to be this defect's, so these values are unchecked. Models of films' anneals and transistors' drift that were built on like calculations have missed their tests against measurements.", "cell": {"atoms": "Ga48 Zn24 O96", "side_Å": 12.8, "film's_density_g/cm³": 5.08}, "site": "cell 4, site 104 (Ga2Zn), an O that was chosen at random, apart from its cell's others", "charges": [{"charge": "+1", "start": {"vacant_O_site_in_the_perfect_film": {"its_metals_(and_how_many_O_each_has)": "Ga at 1.83 Å (4 O), Ga at 1.84 Å (5 O), Zn at 2.02 Å (4 O)", "Bader_charge_e": -1.32, "electron's_potential_energy_over_the_mean_at_O_eV": 0.25}, "hydrogen_is": "H on metal", "hydrogen": [{"nearest_O_Å": 2.773, "its_metals": "Ga at 1.55 Å (4 O)", "Bader_charge_e": -0.39}]}, "search": "51 relaxations at neighbouring places, 39 NEBs and 43 saddles", "hops": [{"hop": "from H on metal to a hydroxyl", "saddles_on_the_way": 3, "H_moves_Å": [1.6], "film's_change": {"furthest_move": "Ga by 1.68 Å", "move_over_0.5_Å": "1 Ga, 8 O and 3 Zn", "bonds_broken": "2 Ga–O and 2 Zn–O", "bonds_made": "4 Zn–O"}, "saddle": {"its_unstable_mode_moves_most": "H", "hydrogen": [{"nearest_O_Å": 1.513, "its_metals": "Ga at 1.97 Å (3 O), Ga at 2.19 Å (3 O)", "Bader_charge_e": -0.01}], "atoms_within_3.5_Å_of_the_moving_H_xyz": "H 0.00 0.00 0.00; O -0.11 0.24 1.49; Ga -1.09 0.76 -1.45; Ga 1.20 -0.79 -1.66; Ga 0.47 2.01 1.57; O -0.90 2.43 0.32; Zn 1.08 -1.12 2.26; O 2.46 -0.82 0.99; O -2.73 0.57 -0.52; O 2.10 2.04 0.76; Ga 3.12 0.65 0.14; Zn -1.70 -0.13 2.72; O -2.48 -1.50 1.44; O 2.88 -0.01 -1.53; Ga -2.63 1.91 0.76; O -0.72 2.47 -2.17; O 1.50 -2.62 -1.59; O 0.17 -2.85 1.93; O -1.61 -0.05 -3.06", "imaginary_wavenumber_cm⁻¹": 1275}, "end": {"hydrogen_is": "a hydroxyl", "hydrogen": [{"nearest_O_Å": 0.976, "next_O_Å": 2.43, "between_those_O_Å": 2.61, "nearest_O's_metals": "Ga at 1.94 Å (5 O), Zn at 2.01 Å (4 O), Zn at 2.15 Å (5 O)", "Bader_charge_e": 0.56}], "trapped_electrons": {"of_the_highest_filled_level": "Ga with 3 O has 19% (and gains 0.61 e), Ga with 3 O has 19% (and gains 0.66 e)", "closest_of_those_metals": "Ga–Ga at 2.54 Å, against 3.21 in the perfect film"}}, "end_over_the_start_eV": {"r²SCAN": 0.03, "HSE06": 0.01, "DD-PBE0": 0.13, "HISS": 0.27, "HSE06, relaxed": 0.02}, "barrier_eV": {"r²SCAN": 1.25, "HSE06": 1.31, "DD-PBE0": 1.46, "HISS": 1.66, "HSE06, relaxed": 1.28}, "barrier's_range_across_methods": {"eV": 0.4, "percent_of_their_mean": 29}, "repeats": [{"method": "Exact exchange with RPA correlation in our DFT code, on r²SCAN's orbitals, with a screening cutoff of 200 eV and at the same k-point and structures. The program warns of so coarse a mesh, but in one InGaZnO₄ cell a 2×2×2 one moved a level and two barriers by under 0.01 eV (about 1% of a barrier).", "barrier_eV": 1.5}], "zero-point_change_eV": -0.13, "rates": {"100 °C": {"prefactor_THz": 230.0, "log10_of_the_rate_per_second": {"r²SCAN": -2.6, "HSE06": -3.3, "DD-PBE0": -5.4, "HISS": -8.0, "HSE06, relaxed": -2.9}, "range_in_decades": 5.4, "H's_rate_over_D's": 4.5}, "250 °C": {"prefactor_THz": 49.0, "log10_of_the_rate_per_second": {"r²SCAN": 1.6, "HSE06": 1.1, "DD-PBE0": -0.4, "HISS": -2.3, "HSE06, relaxed": 1.4}, "range_in_decades": 3.9, "H's_rate_over_D's": 2.4}, "400 °C": {"prefactor_THz": 26.0, "log10_of_the_rate_per_second": {"r²SCAN": 4.0, "HSE06": 3.6, "DD-PBE0": 2.5, "HISS": 1.0, "HSE06, relaxed": 3.8}, "range_in_decades": 3.0, "H's_rate_over_D's": 1.9}}}, {"hop": "H moves among the metals", "saddles_on_the_way": 1, "H_moves_Å": [3.34], "film's_change": {"furthest_move": "O by 0.90 Å", "move_over_0.5_Å": "1 O and 1 Zn", "bonds_made": "1 Zn–O"}, "saddle": {"its_unstable_mode_moves_most": "Zn", "hydrogen": [{"nearest_O_Å": 2.431, "its_metals": "Ga at 1.69 Å (4 O), Zn at 2.23 Å (3 O)", "Bader_charge_e": -0.46}], "atoms_within_3.5_Å_of_the_moving_H_xyz": "H 0.00 0.00 0.00; Ga -0.73 -0.68 1.36; Zn 1.45 1.08 1.29; O 1.04 -0.58 2.12; O -1.95 0.77 1.45; O -1.42 -2.39 0.75; Ga -2.68 1.24 -0.15; O -2.47 0.33 -1.71; O 2.51 -0.34 -1.86; O -0.12 2.11 -2.47; O 0.55 2.53 2.16; Zn 0.13 -3.39 -0.07; O 3.18 1.17 0.53", "imaginary_wavenumber_cm⁻¹": 138}, "end": {"hydrogen_is": "H on metal", "hydrogen": [{"nearest_O_Å": 2.48, "its_metals": "Ga at 1.61 Å (4 O)", "Bader_charge_e": -0.43}]}, "end_over_the_start_eV": {"r²SCAN": 1.3, "HSE06": 1.34, "DD-PBE0": 1.41, "HISS": 1.55, "HSE06, relaxed": 1.34}, "barrier_eV": {"r²SCAN": 1.63, "HSE06": 1.67, "DD-PBE0": 1.77, "HISS": 1.98, "HSE06, relaxed": 1.68}, "barrier's_range_across_methods": {"eV": 0.35, "percent_of_their_mean": 20}, "zero-point_change_eV": -0.1, "rates": {"100 °C": {"prefactor_THz": 73.0, "log10_of_the_rate_per_second": {"r²SCAN": -8.2, "HSE06": -8.7, "DD-PBE0": -10.1, "HISS": -12.9, "HSE06, relaxed": -8.9}, "range_in_decades": 4.7, "H's_rate_over_D's": 1.3}, "250 °C": {"prefactor_THz": 42.0, "log10_of_the_rate_per_second": {"r²SCAN": -2.1, "HSE06": -2.5, "DD-PBE0": -3.5, "HISS": -5.5, "HSE06, relaxed": -2.6}, "range_in_decades": 3.4, "H's_rate_over_D's": 1.2}, "400 °C": {"prefactor_THz": 32.0, "log10_of_the_rate_per_second": {"r²SCAN": 1.3, "HSE06": 1.0, "DD-PBE0": 0.2, "HISS": -1.3, "HSE06, relaxed": 0.9}, "range_in_decades": 2.6, "H's_rate_over_D's": 1.2}}}, {"hop": "from H on metal to a hydroxyl", "saddles_on_the_way": 3, "H_moves_Å": [2.68], "film's_change": {"furthest_move": "Ga by 1.69 Å", "move_over_0.5_Å": "2 Ga, 3 Zn and 7 O", "bonds_broken": "3 Ga–O and 2 Zn–O", "bonds_made": "1 Ga–O and 3 Zn–O"}, "saddle": {"its_unstable_mode_moves_most": "H", "hydrogen": [{"nearest_O_Å": 1.472, "its_metals": "Ga at 1.75 Å (3 O)", "Bader_charge_e": 0.06}], "atoms_within_3.5_Å_of_the_moving_H_xyz": "H 0.00 0.00 0.00; O 1.15 -0.25 0.88; Ga 0.27 -0.32 -1.70; Ga 2.06 1.26 0.10; Zn -0.02 -0.59 2.42; O -1.21 0.84 2.05; O 2.01 0.46 -1.53; Ga -2.01 1.32 -1.22; O 0.57 -2.16 -1.59; O 1.05 2.56 0.90; Ga -0.52 2.49 1.84; O -0.90 -2.32 2.04; Zn 2.54 -1.55 1.31; O -1.83 2.82 0.41; O 0.31 0.26 -3.46", "imaginary_wavenumber_cm⁻¹": 1286}, "end": {"hydrogen_is": "a hydroxyl", "hydrogen": [{"nearest_O_Å": 0.974, "next_O_Å": 1.93, "between_those_O_Å": 2.75, "nearest_O's_metals": "Zn at 1.90 Å (4 O), Zn at 1.95 Å (4 O)", "Bader_charge_e": 0.59}], "trapped_electrons": {"of_the_highest_filled_level": "Ga with 3 O has 20% (and gains 0.62 e), Ga with 3 O has 20% (and gains 0.62 e)", "closest_of_those_metals": "Ga–Ga at 2.50 Å, against 3.21 in the perfect film"}}, "end_over_the_start_eV": {"r²SCAN": 0.23, "HSE06": 0.19, "DD-PBE0": 0.32, "HISS": 0.46, "HSE06, relaxed": 0.19}, "barrier_eV": {"r²SCAN": 1.78, "HSE06": 1.93, "DD-PBE0": 2.12, "HISS": 2.39, "HSE06, relaxed": 1.93}, "barrier's_range_across_methods": {"eV": 0.6, "percent_of_their_mean": 30}, "zero-point_change_eV": -0.13, "rates": {"100 °C": {"prefactor_THz": 190.0, "log10_of_the_rate_per_second": {"r²SCAN": -9.8, "HSE06": -11.8, "DD-PBE0": -14.4, "HISS": -18.0, "HSE06, relaxed": -11.9}, "range_in_decades": 8.2, "H's_rate_over_D's": 4.1}, "250 °C": {"prefactor_THz": 38.0, "log10_of_the_rate_per_second": {"r²SCAN": -3.6, "HSE06": -5.0, "DD-PBE0": -6.9, "HISS": -9.4, "HSE06, relaxed": -5.1}, "range_in_decades": 5.8, "H's_rate_over_D's": 2.3}, "400 °C": {"prefactor_THz": 21.0, "log10_of_the_rate_per_second": {"r²SCAN": 0.0, "HSE06": -1.1, "DD-PBE0": -2.6, "HISS": -4.6, "HSE06, relaxed": -1.2}, "range_in_decades": 4.5, "H's_rate_over_D's": 1.9}}}]}], "note_on_the_runs": "A run of rough relaxations has up to four, with the time of all and the steps of the longest.", "run_times": ["rough r²SCAN relaxations of a search, in our DFT code, 18 runs (168 atoms): 490 to 2,280 s each on 4 vCPUs (AMD EPYC, Intel Xeon).", "rough r²SCAN bands, with their saddles and descents, in our DFT code, 31 runs (168 atoms): 146 to 3,926 s each on 4 vCPUs (AMD EPYC, Intel Xeon).", "rough r²SCAN bands, with their saddles and descents, in our DFT code, 8 runs (168 atoms): 433 to 2,066 s each on 8 vCPUs (AMD EPYC, Intel Xeon).", "r²SCAN saddle search and single point, in our DFT code, 3 runs (168 atoms): 206 to 527 s each on 8 vCPUs (AMD EPYC, Intel Xeon).", "single points in HSE06, DD-PBE0, HISS, with the search for lower states, in our DFT code, 6 runs (168 atoms): 40 to 53 s each on one H100.", "HSE06 saddle search and single point, in our DFT code, 3 runs (168 atoms): 30 to 72 s each on one H100.", "r²SCAN relaxation and single point, in our DFT code, 3 runs (168 atoms): 176 to 367 s each on 8 vCPUs (AMD EPYC, Intel Xeon).", "HSE06 relaxation and single point, in our DFT code, 2 runs (168 atoms): 21 to 35 s each on one H100.", "the whole cell's rough r²SCAN force constants, by finite differences, in our DFT code, 4 runs (168 atoms): 3,273 to 9,568 s each on 16 vCPUs (AMD EPYC, Intel Xeon).", "HSE06 relaxation and single point, in our DFT code (168 atoms): 1,527 s on 16 vCPUs (Intel Xeon).", "single point with r²SCAN, then the RPA, in our DFT code, 2 runs (168 atoms): 90 to 93 s each on one H100."]}